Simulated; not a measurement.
{"series": "The cleavage of fcc crystals on (1 1 1), with P on their sites, 1 in 4 cells", "what_changes": "the crystal", "about": "These values are gathered from the members' own records, and the series may have further members that aren't given here. A pair of members is compared in the methods that have both. The methods disagree on it if two put it in opposite orders, each by more than any stated margin, and it's otherwise too close to tell if one is within that margin. Signs are counted likewise. A percentage is null where the mean size is within the margin. Agreement between methods doesn't show that they're right.", "quantities": [{"quantity": "the change in the relaxed work of separation, in eV for each guest", "methods_and_checks": ["The work of separation is the energy to part the crystal at a cut, per unit area, and so is the sum of the two new faces' energies. The rigid one moves the two sides apart with no atom relaxed, and the traction is its slope with the opening. The relaxed work's change for each guest is the guest's energy on the new face less that in the crystal, which is the segregation energy in Rice and Wang's theory of embrittlement. A negative one weakens the crystal. The number of guests is fixed, as in a fast fracture, and every cell is neutral. r²SCAN relaxed a member in VASP 6.6.1 (a patched build), and any other functional is a single point on its structures, strained to its own lattice but for HSE06 and r²SCAN+rVV10. On the cases calculated so far, the main method missed its check against published measurements, most of them taken from abstracts or at second hand: against solutes' measured enthalpies of segregation to elements' surfaces, the sign was right in 63 of 69. The size was off by 85% (0.33 eV) at the median of 30, and typically 1.7 times the measured one, and the order was right in 87% of the pairs whose measurements differ by over 30%."], "members": [{"member": "Al", "r2SCAN": -0.9, "PBEsol": -0.6, "RPBE": -0.84, "r2SCAN+rVV10": -0.85}, {"member": "Cu", "r2SCAN": -0.96, "PBEsol": -0.84, "RPBE": -0.73, "r2SCAN+rVV10": -0.96}, {"member": "Rh", "r2SCAN": -1.35, "PBEsol": -1.29, "RPBE": -1.21, "r2SCAN+rVV10": -1.39}, {"member": "Ir", "r2SCAN": -1.43, "PBEsol": -1.34, "RPBE": -1.28, "r2SCAN+rVV10": -1.5}], "agreement": {"margin": 0.03, "all methods": {"on_each_member's_sign": {"agree": 4, "disagree": 0}, "on_each_pair's_order": {"agree": 5, "disagree": 1}}, "PBEsol against r2SCAN": {"on_each_member's_sign": {"agree": 4, "disagree": 0}, "on_each_pair's_order": {"agree": 6, "disagree": 0}, "mean_difference": 0.142, "mean_absolute_difference_as_percent_of_the_mean_size": 12.3, "mean_absolute_difference_in_changes_between_members_as_percent_of_their_mean_size": 37.9}, "RPBE against r2SCAN": {"on_each_member's_sign": {"agree": 4, "disagree": 0}, "on_each_pair's_order": {"agree": 5, "disagree": 1}, "mean_difference": 0.145, "mean_absolute_difference_as_percent_of_the_mean_size": 12.5, "mean_absolute_difference_in_changes_between_members_as_percent_of_their_mean_size": 26.3}, "r2SCAN+rVV10 against r2SCAN": {"on_each_member's_sign": {"agree": 4, "disagree": 0}, "on_each_pair's_order": {"agree": 6, "disagree": 0}, "mean_difference": -0.015, "mean_absolute_difference_as_percent_of_the_mean_size": 3.4, "mean_absolute_difference_in_changes_between_members_as_percent_of_their_mean_size": 20.2}}}, {"quantity": "the change in the peak of the rigid traction, in per cent", "methods_and_checks": ["The work of separation is the energy to part the crystal at a cut, per unit area, and so is the sum of the two new faces' energies. The rigid one moves the two sides apart with no atom relaxed, and the traction is its slope with the opening. The relaxed work's change for each guest is the guest's energy on the new face less that in the crystal, which is the segregation energy in Rice and Wang's theory of embrittlement. A negative one weakens the crystal. The number of guests is fixed, as in a fast fracture, and every cell is neutral. r²SCAN relaxed a member in VASP 6.6.1 (a patched build), and any other functional is a single point on its structures, strained to its own lattice but for HSE06 and r²SCAN+rVV10. On the cases calculated so far, the main method missed its check against published measurements, most of them taken from abstracts or at second hand: against solutes' measured enthalpies of segregation to elements' surfaces, the sign was right in 63 of 69. The size was off by 85% (0.33 eV) at the median of 30, and typically 1.7 times the measured one, and the order was right in 87% of the pairs whose measurements differ by over 30%."], "members": [{"member": "Al", "r2SCAN": -13.8, "PBEsol": -6.1, "RPBE": -9.2, "r2SCAN+rVV10": -12.9}, {"member": "Cu", "r2SCAN": -18.9, "PBEsol": -14.9, "RPBE": -16.3, "r2SCAN+rVV10": -17.8}, {"member": "Rh", "r2SCAN": -14.3, "PBEsol": -13.5, "RPBE": -14.3, "r2SCAN+rVV10": -13.8}, {"member": "Ir", "r2SCAN": -18.2, "PBEsol": -16.8, "RPBE": -18.2, "r2SCAN+rVV10": -17.6}], "agreement": {"margin": 1.0, "all methods": {"on_each_member's_sign": {"agree": 4, "disagree": 0}, "on_each_pair's_order": {"agree": 4, "disagree": 0, "too_close_to_tell": 2}}, "PBEsol against r2SCAN": {"on_each_member's_sign": {"agree": 4, "disagree": 0}, "on_each_pair's_order": {"agree": 4, "disagree": 0, "too_close_to_tell": 2}, "mean_difference": 3.47, "mean_absolute_difference_as_percent_of_the_mean_size": 21.3, "mean_absolute_difference_in_changes_between_members_as_percent_of_their_mean_size": 121.4}, "RPBE against r2SCAN": {"on_each_member's_sign": {"agree": 4, "disagree": 0}, "on_each_pair's_order": {"agree": 4, "disagree": 0, "too_close_to_tell": 2}, "mean_difference": 1.8, "mean_absolute_difference_as_percent_of_the_mean_size": 11.0, "mean_absolute_difference_in_changes_between_members_as_percent_of_their_mean_size": 85.4}, "r2SCAN+rVV10 against r2SCAN": {"on_each_member's_sign": {"agree": 4, "disagree": 0}, "on_each_pair's_order": {"agree": 4, "disagree": 0, "too_close_to_tell": 2}, "mean_difference": 0.775, "mean_absolute_difference_as_percent_of_the_mean_size": 4.8, "mean_absolute_difference_in_changes_between_members_as_percent_of_their_mean_size": 10.9}}}]}